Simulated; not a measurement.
{"material": "Fm-3m ZrO₂(111) on R-3m RbLuS₂(0001)", "family": "junctions of semiconductors and insulators", "design": {"substrate": "RbLuS2", "film": "ZrO2 Fm-3m", "fit": 1}, "method": "One abrupt interface between two stoichiometric slabs in vacuum, at 0 K, with the film strained to the substrate. Indices are on the axes of each space group's standard setting. Each crystal was relaxed beforehand in r²SCAN+rVV10 in VASP. The learned potential PET-MAD ranked its faces and endings, and with D3 chose the arrangement, and but for magnetic metals and some other magnets set the film's thinning and inner displacements and each slab's far face, which DFT holds as they are. r²SCAN+rVV10 in our DFT code (PAW, 480 eV, dipole correction) relaxed up to 6 Å on each side of the interface, and the same atoms of each slab alone, for up to three pairs of endings. The values are those of the pair with the highest work of separation less the cost of its two cuts, which is the potential's less what the bare slabs gain in DFT. Band edges are those of the unstrained bulk crystals in HSE06, plus any spin–orbit shift from r²SCAN in VASP, lined up by the atoms' potentials in each slab's middle, and followed to the interface along any field there.", "check_against_measurements": {"summary": "The valence offsets were compared with published measurements on 103 pairs, whatever face was measured, and the conduction offsets on 40, many of them derived from measured gaps. They were 0.91 and 0.93 eV off (root mean square). Half of the valence offsets were within 0.38 eV, but 19 missed by over 1 eV, and the worst by 3.9 eV. Sorted afterwards, those with a face that is said to be made neutral by a partly filled plane, or with a warning of a field, did no better than predicting no change, and those with a gap of over 6 eV were about 1.2 eV off. The work and the dipole are unchecked. About a fifth of the library was added after this comparison: most of its magnets, ordered alloys and semimetals, every crystal of over 24 atoms, and those with Pr, Nd or a noble gas.", "properties": {"valence offset": {"bar": "missed, with a mean error in a change of 0.92 eV, against a bar of 0.35 and 1.76 for predicting no change", "least_change_taken_as_resolved": "0.95 eV"}, "conduction offset": {"bar": "missed, with a mean error in a change of 0.70 eV, against a bar of 0.35 and 1.42 for predicting no change", "least_change_taken_as_resolved": "0.95 eV"}}}, "known_limit": "Where our DFT code holds a lanthanide's 4f shell in the core, it uses pslibrary's PAW files with an added f projector. That projector was set by agreement with VASP, so a repeat in VASP isn't wholly independent. Our DFT code often warns that a k-mesh, which is shifted off Γ, lacks the crystal's symmetry. For 107 bulk crystals with that warning, the HSE06 gaps were within 0.1 eV of VASP's. Its effect on the slabs is untested.", "warnings": ["The 4f electrons of Lu are held in the core, as for a trivalent atom, by pslibrary's PAW files with an added f projector that was set by agreement with VASP.", "Nothing tests how far the two crystals would react in time, or whether this interface could be grown. Other faces, endings or oxygen contents can give very different values."], "caution": "Some of these results are doubtful; see the notes after them.", "substrate": {"formula": "RbLuS2", "space_group": "R-3m", "lattice_lengths_A": [3.949, 3.949, 22.801], "face": "(0001)", "cells_in_the_ending": 2, "outer_planes_before_relaxing": "Rb, S₂ at 2.4 Å", "on_the_relaxed_bare_face": "each element's outermost atom lies at a depth of 0.0 Å for Rb, 2.0 Å for S and 3.5 Å for Lu", "hse06_gap_eV": 3.23, "r2scan_rvv10_gap_without_spin_orbit_coupling_eV": 2.69, "spin_orbit_coupling_included": true, "bare_ionisation_energy_eV": 1.85, "bare_electron_affinity_eV": -1.38}, "film": {"formula": "ZrO2", "space_group": "Fm-3m", "lattice_lengths_A": [5.081, 5.081, 5.081], "face": "(111)", "cells_in_the_ending": 1, "outer_planes_before_relaxing": "O, Zr at 0.7 Å, O at 1.5 Å, O at 2.9 Å", "on_the_relaxed_bare_face": "each element's outermost atom lies at a depth of 0.0 Å for O and 0.9 Å for Zr", "note": "The lattice lengths are the unstrained crystal's, and the bare levels the strained film's.", "hse06_gap_eV": 5.0, "r2scan_rvv10_gap_without_spin_orbit_coupling_eV": 3.89, "spin_orbit_coupling_included": true, "bare_ionisation_energy_eV": 8.14, "bare_electron_affinity_eV": 3.15}, "fit": "8 cells of ZrO₂(111) on 6 of RbLuS₂(0001), with [10-1] along [1-100], in 81.0 Å² and 240 atoms; the film is strained by −4.8% and −4.8% in the plane and +6.1% along its normal", "values": {"valence_offset_eV": -4.43, "conduction_offset_eV": -2.67, "work_of_separation_J_per_m2": 0.24, "shortest_distance_across_A": 3.01, "interface_dipole_eV": 1.86, "alignment": "staggered (type II), with the lower conduction edge in ZrO₂ and the higher valence edge in RbLuS₂"}, "standard_errors": {"valence_offset_eV": 0.2, "conduction_offset_eV": 0.2, "interface_dipole_eV": 0.2}, "definitions": {"valence_offset_eV": "The film's valence edge less the substrate's.", "conduction_offset_eV": "The film's conduction edge less the substrate's.", "work_of_separation_J_per_m2": "The energy to part the interface into two relaxed slabs, with the film still strained.", "shortest_distance_across_A": "The shortest distance between an atom of the substrate and one of the film.", "interface_dipole_eV": "How far joining raises the film's levels against the substrate's, from where a common vacuum level puts them.", "standard_errors": "Rough allowances for tied endings, a field in a slab, charge in r²SCAN's bands or a semimetal's gap on the k-mesh. They aren't statistical, and leave out the method's own error."}, "search": ["the learned potential PET-MAD, with D3's dispersion, relaxed 32 placings, and has a work of separation of 0.69 J/m² for this one", "RbLuS₂(0001) is made neutral by a partly filled outer plane, and ends, before relaxing and in 2 cells of its face, in Rb, S₂ at 2.4 Å", "ZrO₂ ends, before relaxing and in one cell of its face, in O, Zr at 0.7 Å, O at 1.5 Å, O at 2.9 Å"], "other_endings": [], "bonding": "shortest distance across 3.01 Å (O–Rb, the film's atom first); contacts within 1.17 times their covalent radii and 0.7 Å of both atoms' shortest: O–Rb 3.7 per nm² at 3.01–3.05 Å", "structure": {"cell_A": [[-5.923, -3.42, 0.0], [5.923, -10.259, 0.0], [0.0, 0.0, 60.48]], "symbols": "Rb S S Lu Lu S S Rb Rb S S Lu Lu S S Rb Rb S S Lu Lu S S Rb Rb S S Lu Lu S S Rb Rb S S Lu Lu S S Rb Rb S S Lu Lu S S Rb Rb S S Lu Lu S S Rb Rb S S Lu Lu S S Rb Rb S S Lu Lu S S Rb O Zr O O Zr O O Zr O O Zr O O Zr O O Zr O O Zr O O Zr O O Zr O O Zr O O Zr O O Zr O O Zr O O Zr O O Zr O O Zr O O Zr O O Zr O O Zr O O Zr O O Zr O O Zr O O Zr O O Zr O O Zr O O Zr O O Zr O O Zr O O Zr O O Zr O O Zr O O Zr O O Zr O O Zr O O Zr O O Zr O O Zr O O Zr O O Zr O O Zr O O Zr O O Zr O O Zr O O Zr O O Zr O O Zr O O Zr O O Zr O O Zr O O Zr O O Zr O O Zr O O Zr O O Zr O O Zr O O Zr O", "substrate_atoms": 72, "positions_from_the_learned_potential_A": [[-0.02, -6.85, 7.58], [-1.98, -7.98, 9.66], [-0.0, -4.56, 9.65], [1.98, -5.69, 11.09], [-2.0, -5.71, 11.11], [0.0, -6.84, 12.56], [1.96, -3.42, 12.56], [-0.0, -4.56, 14.88], [-1.97, -7.98, 14.88], [-1.97, -5.7, 17.24], [1.97, -5.7, 17.24], [-3.95, -6.84, 18.68], [-0.0, -6.84, 18.68], [-0.0, -4.56, 20.12], [-1.97, -7.98, 20.12], [1.97, -5.7, 22.48], [-1.97, -5.7, 22.48], [-0.01, -6.84, 24.72], [-3.94, -6.84, 24.72], [-2.0, -7.99, 26.24], [0.01, -4.55, 26.21], [1.96, -5.7, 27.63], [-1.98, -5.68, 27.62], [-0.09, -6.87, 29.82], [-2.0, -3.43, 7.58], [-3.96, -4.56, 9.66], [3.95, -11.4, 9.65], [0.01, -2.28, 11.09], [1.95, -12.55, 11.11], [-1.97, -3.42, 12.56], [5.91, -10.26, 12.56], [-1.97, -1.14, 14.88], [-3.95, -4.56, 14.88], [-3.95, -2.28, 17.24], [0.0, -2.28, 17.24], [-5.92, -3.42, 18.68], [-1.97, -3.42, 18.68], [-1.97, -1.14, 20.12], [-3.95, -4.56, 20.12], [-0.0, -2.28, 22.48], [-3.95, -2.28, 22.48], [-1.98, -3.42, 24.71], [0.01, -13.67, 24.71], [-3.96, -4.56, 26.23], [3.96, -11.39, 26.2], [0.01, -2.27, 27.6], [1.98, -12.54, 27.61], [-1.91, -3.34, 29.83], [1.95, -10.27, 7.58], [-0.01, -11.4, 9.66], [1.97, -7.98, 9.65], [3.96, -9.11, 11.09], [-0.02, -9.13, 11.11], [1.98, -10.25, 12.56], [3.94, -6.84, 12.56], [1.97, -7.98, 14.88], [-0.0, -11.4, 14.88], [0.0, -9.12, 17.24], [3.95, -9.12, 17.24], [-1.97, -10.26, 18.68], [1.97, -10.26, 18.68], [1.97, -7.98, 20.12], [-0.0, -11.4, 20.12], [3.95, -9.12, 22.48], [-0.0, -9.12, 22.48], [1.96, -10.26, 24.71], [-1.97, -10.25, 24.72], [-0.02, -11.41, 26.23], [1.98, -7.97, 26.22], [3.95, -9.12, 27.61], [-0.0, -9.12, 27.62], [1.98, -10.29, 29.83], [-1.07, -2.84, 52.9], [-0.08, -4.56, 52.02], [-2.05, -4.55, 51.21], [-0.08, -4.55, 49.76], [-2.06, -4.55, 48.95], [-1.07, -2.84, 48.14], [-2.06, -4.55, 46.65], [-1.07, -2.84, 45.85], [-0.08, -4.55, 45.04], [-1.07, -2.84, 43.54], [-0.08, -4.55, 42.73], [-2.06, -4.55, 41.92], [-0.08, -4.55, 40.43], [-2.06, -4.55, 39.62], [-1.07, -2.84, 38.81], [-2.05, -4.55, 37.31], [-1.07, -2.84, 36.55], [-0.08, -4.55, 35.69], [-1.07, -2.83, 34.23], [-0.08, -4.54, 33.49], [-2.04, -4.55, 32.5], [4.86, -9.68, 52.9], [-0.08, -1.14, 52.02], [3.87, -11.39, 51.21], [-0.08, -1.13, 49.76], [3.87, -11.39, 48.95], [4.85, -9.68, 48.14], [3.87, -11.39, 46.65], [4.85, -9.68, 45.85], [-0.08, -1.13, 45.04], [4.85, -9.68, 43.54], [-0.08, -1.13, 42.73], [3.87, -11.39, 41.92], [-0.08, -1.13, 40.43], [3.87, -11.39, 39.62], [4.85, -9.68, 38.81], [3.86, -11.39, 37.3], [4.86, -9.69, 36.55], [-0.08, -1.13, 35.69], [4.86, -9.7, 34.22], [-0.08, -1.14, 33.44], [3.84, -11.41, 32.49], [-4.03, -4.55, 52.9], [-3.04, -6.27, 52.02], [0.91, -2.84, 51.21], [-3.04, -6.26, 49.76], [0.9, -2.84, 48.95], [-4.03, -4.55, 48.14], [0.91, -2.84, 46.65], [-4.03, -4.55, 45.85], [-3.04, -6.26, 45.04], [-4.03, -4.55, 43.54], [-3.04, -6.26, 42.73], [0.91, -2.84, 41.92], [-3.04, -6.26, 40.43], [0.91, -2.84, 39.62], [-4.03, -4.55, 38.81], [0.9, -2.84, 37.31], [-4.03, -4.56, 36.55], [-3.05, -6.26, 35.68], [-4.03, -4.56, 34.21], [-3.04, -6.27, 33.45], [0.89, -2.85, 32.51], [1.89, -11.39, 52.9], [-3.04, -2.85, 52.02], [0.91, -13.1, 51.21], [-3.04, -2.84, 49.76], [0.9, -13.1, 48.95], [1.89, -11.39, 48.14], [0.91, -13.1, 46.65], [1.89, -11.39, 45.85], [-3.04, -2.84, 45.04], [1.89, -11.39, 43.54], [-3.04, -2.84, 42.73], [0.91, -13.1, 41.92], [-3.04, -2.84, 40.43], [0.91, -13.1, 39.62], [1.89, -11.39, 38.81], [0.91, -13.1, 37.31], [1.89, -11.39, 36.55], [-3.05, -2.85, 35.69], [1.89, -11.39, 34.25], [-3.06, -2.83, 33.51], [0.92, -13.08, 32.52], [1.89, -7.97, 52.9], [2.88, -9.68, 52.02], [0.91, -9.68, 51.21], [2.88, -9.68, 49.76], [0.9, -9.68, 48.95], [1.89, -7.97, 48.14], [0.91, -9.68, 46.65], [1.89, -7.97, 45.85], [2.88, -9.68, 45.04], [1.89, -7.97, 43.54], [2.88, -9.68, 42.73], [0.91, -9.68, 41.92], [2.88, -9.68, 40.43], [0.91, -9.68, 39.62], [1.89, -7.97, 38.81], [0.91, -9.68, 37.3], [1.9, -7.97, 36.55], [2.89, -9.68, 35.69], [1.89, -7.96, 34.24], [2.88, -9.68, 33.5], [0.92, -9.68, 32.51], [1.89, -4.55, 52.9], [2.88, -6.27, 52.02], [0.91, -6.26, 51.21], [2.88, -6.26, 49.76], [0.9, -6.26, 48.95], [1.89, -4.55, 48.14], [0.91, -6.26, 46.65], [1.89, -4.55, 45.85], [2.88, -6.26, 45.04], [1.89, -4.55, 43.54], [2.88, -6.26, 42.73], [0.91, -6.26, 41.92], [2.88, -6.26, 40.43], [0.91, -6.26, 39.62], [1.89, -4.55, 38.81], [0.9, -6.26, 37.3], [1.9, -4.55, 36.55], [2.88, -6.26, 35.69], [1.9, -4.56, 34.21], [2.88, -6.27, 33.45], [0.89, -6.27, 32.52], [-1.07, -9.68, 52.9], [-0.08, -11.39, 52.02], [3.87, -7.97, 51.21], [-0.08, -11.39, 49.76], [3.87, -7.97, 48.95], [-1.07, -9.68, 48.14], [3.87, -7.97, 46.65], [-1.07, -9.68, 45.85], [-0.08, -11.39, 45.04], [-1.07, -9.68, 43.54], [-0.08, -11.39, 42.73], [3.87, -7.97, 41.92], [-0.08, -11.39, 40.43], [3.87, -7.97, 39.62], [-1.07, -9.68, 38.81], [3.86, -7.97, 37.31], [-1.08, -9.69, 36.55], [-0.1, -11.39, 35.69], [-1.07, -9.69, 34.22], [-0.09, -11.4, 33.46], [3.86, -7.98, 32.53], [-1.07, -6.26, 52.9], [-0.08, -7.97, 52.02], [-2.05, -7.97, 51.21], [-0.08, -7.97, 49.76], [-2.06, -7.97, 48.95], [-1.07, -6.26, 48.14], [-2.06, -7.97, 46.65], [-1.07, -6.26, 45.85], [-0.08, -7.97, 45.04], [-1.07, -6.26, 43.54], [-0.08, -7.97, 42.73], [-2.06, -7.97, 41.92], [-0.08, -7.97, 40.43], [-2.06, -7.97, 39.62], [-1.07, -6.26, 38.81], [-2.06, -7.97, 37.31], [-1.08, -6.26, 36.55], [-0.09, -7.98, 35.69], [-1.08, -6.26, 34.24], [-0.09, -7.97, 33.51], [-2.03, -7.96, 32.51]], "relaxed_positions_A": [[-0.02, -6.85, 7.58], [-1.98, -7.98, 9.66], [-0.0, -4.56, 9.65], [1.98, -5.69, 11.09], [-2.0, -5.71, 11.11], [0.0, -6.84, 12.56], [1.96, -3.42, 12.56], [0.0, -4.56, 14.88], [-1.97, -7.98, 14.88], [-1.97, -5.7, 17.24], [1.97, -5.7, 17.24], [-3.95, -6.84, 18.68], [0.0, -6.84, 18.68], [0.0, -4.56, 20.12], [-1.97, -7.98, 20.12], [1.97, -5.7, 22.48], [-1.97, -5.7, 22.48], [-0.01, -6.85, 24.83], [-3.94, -6.84, 24.82], [-2.0, -7.99, 26.29], [0.02, -4.55, 26.26], [1.97, -5.7, 27.71], [-1.99, -5.69, 27.69], [-0.07, -6.87, 29.78], [-2.0, -3.43, 7.58], [-3.96, -4.56, 9.66], [3.95, -11.4, 9.65], [0.01, -2.28, 11.09], [1.95, -12.55, 11.11], [-1.97, -3.42, 12.56], [5.91, -10.26, 12.56], [-1.97, -1.14, 14.88], [-3.95, -4.56, 14.88], [-3.95, -2.28, 17.24], [0.0, -2.28, 17.24], [-5.92, -3.42, 18.68], [-1.97, -3.42, 18.68], [-1.97, -1.14, 20.12], [-3.95, -4.56, 20.12], [0.0, -2.28, 22.48], [-3.95, -2.28, 22.48], [-1.98, -3.42, 24.81], [0.01, -13.67, 24.81], [-3.96, -4.57, 26.27], [3.97, -11.39, 26.25], [0.01, -2.27, 27.68], [1.98, -12.54, 27.68], [-1.94, -3.37, 29.78], [1.95, -10.27, 7.58], [-0.01, -11.4, 9.66], [1.97, -7.98, 9.65], [3.96, -9.11, 11.09], [-0.02, -9.13, 11.11], [1.98, -10.25, 12.56], [3.94, -6.84, 12.56], [1.97, -7.98, 14.88], [0.0, -11.4, 14.88], [0.0, -9.12, 17.24], [3.95, -9.12, 17.24], [-1.97, -10.26, 18.68], [1.97, -10.26, 18.68], [1.97, -7.98, 20.12], [0.0, -11.4, 20.12], [3.95, -9.12, 22.48], [0.0, -9.12, 22.48], [1.96, -10.26, 24.82], [-1.97, -10.25, 24.82], [-0.02, -11.41, 26.27], [1.99, -7.97, 26.27], [3.96, -9.12, 27.69], [-0.0, -9.13, 27.69], [2.0, -10.28, 29.78], [-1.07, -2.84, 52.96], [-0.08, -4.56, 52.08], [-2.06, -4.55, 51.27], [-0.08, -4.55, 49.82], [-2.06, -4.55, 49.01], [-1.07, -2.84, 48.2], [-2.06, -4.55, 46.72], [-1.07, -2.84, 45.91], [-0.08, -4.55, 45.1], [-1.07, -2.84, 43.6], [-0.08, -4.55, 42.8], [-2.06, -4.55, 41.99], [-0.08, -4.55, 40.49], [-2.06, -4.55, 39.68], [-1.07, -2.84, 38.87], [-2.06, -4.55, 37.37], [-1.07, -2.84, 36.57], [-0.08, -4.55, 35.73], [-1.07, -2.83, 34.28], [-0.08, -4.55, 33.5], [-2.04, -4.55, 32.56], [4.85, -9.68, 52.96], [-0.08, -1.14, 52.08], [3.87, -11.39, 51.27], [-0.08, -1.13, 49.82], [3.86, -11.39, 49.01], [4.85, -9.68, 48.2], [3.86, -11.39, 46.72], [4.85, -9.68, 45.91], [-0.08, -1.13, 45.1], [4.85, -9.68, 43.6], [-0.08, -1.13, 42.8], [3.86, -11.39, 41.99], [-0.08, -1.13, 40.49], [3.87, -11.39, 39.68], [4.85, -9.68, 38.87], [3.86, -11.39, 37.37], [4.86, -9.68, 36.57], [-0.08, -1.13, 35.74], [4.86, -9.7, 34.27], [-0.08, -1.13, 33.44], [3.84, -11.4, 32.55], [-4.03, -4.55, 52.96], [-3.04, -6.27, 52.08], [0.91, -2.84, 51.27], [-3.04, -6.26, 49.82], [0.9, -2.84, 49.01], [-4.03, -4.55, 48.2], [0.9, -2.84, 46.72], [-4.03, -4.55, 45.91], [-3.05, -6.26, 45.1], [-4.03, -4.55, 43.6], [-3.04, -6.26, 42.8], [0.9, -2.84, 41.99], [-3.05, -6.26, 40.49], [0.9, -2.84, 39.68], [-4.03, -4.55, 38.87], [0.9, -2.84, 37.38], [-4.04, -4.56, 36.57], [-3.05, -6.26, 35.73], [-4.03, -4.56, 34.26], [-3.05, -6.26, 33.46], [0.89, -2.85, 32.58], [1.89, -11.39, 52.96], [-3.04, -2.85, 52.08], [0.91, -13.1, 51.27], [-3.04, -2.84, 49.82], [0.9, -13.1, 49.01], [1.89, -11.39, 48.2], [0.9, -13.1, 46.72], [1.89, -11.39, 45.91], [-3.05, -2.84, 45.1], [1.89, -11.39, 43.6], [-3.04, -2.84, 42.8], [0.9, -13.1, 41.99], [-3.05, -2.84, 40.49], [0.9, -13.1, 39.68], [1.89, -11.39, 38.87], [0.9, -13.1, 37.38], [1.88, -11.39, 36.57], [-3.05, -2.85, 35.74], [1.89, -11.38, 34.29], [-3.06, -2.84, 33.51], [0.92, -13.09, 32.58], [1.89, -7.97, 52.96], [2.88, -9.68, 52.08], [0.91, -9.68, 51.27], [2.88, -9.68, 49.82], [0.9, -9.68, 49.01], [1.89, -7.97, 48.2], [0.9, -9.68, 46.72], [1.89, -7.97, 45.91], [2.88, -9.68, 45.1], [1.89, -7.97, 43.6], [2.88, -9.68, 42.8], [0.9, -9.68, 41.99], [2.88, -9.68, 40.49], [0.9, -9.68, 39.68], [1.89, -7.97, 38.87], [0.9, -9.68, 37.37], [1.89, -7.96, 36.57], [2.88, -9.67, 35.74], [1.89, -7.96, 34.28], [2.88, -9.67, 33.51], [0.91, -9.68, 32.57], [1.89, -4.55, 52.96], [2.88, -6.27, 52.08], [0.91, -6.26, 51.27], [2.88, -6.26, 49.82], [0.9, -6.26, 49.01], [1.89, -4.55, 48.2], [0.9, -6.26, 46.72], [1.89, -4.55, 45.91], [2.88, -6.26, 45.1], [1.89, -4.55, 43.6], [2.88, -6.26, 42.8], [0.9, -6.26, 41.99], [2.88, -6.26, 40.49], [0.9, -6.26, 39.68], [1.89, -4.55, 38.87], [0.9, -6.26, 37.37], [1.89, -4.55, 36.57], [2.88, -6.26, 35.74], [1.9, -4.56, 34.26], [2.88, -6.26, 33.45], [0.89, -6.27, 32.57], [-1.07, -9.68, 52.96], [-0.08, -11.39, 52.08], [3.87, -7.97, 51.27], [-0.08, -11.39, 49.82], [3.86, -7.97, 49.01], [-1.07, -9.68, 48.2], [3.86, -7.97, 46.72], [-1.07, -9.68, 45.91], [-0.08, -11.39, 45.1], [-1.07, -9.68, 43.6], [-0.08, -11.39, 42.8], [3.86, -7.97, 41.99], [-0.08, -11.39, 40.49], [3.87, -7.97, 39.68], [-1.07, -9.68, 38.87], [3.86, -7.97, 37.38], [-1.08, -9.68, 36.57], [-0.09, -11.39, 35.73], [-1.07, -9.68, 34.27], [-0.09, -11.4, 33.47], [3.86, -7.98, 32.59], [-1.07, -6.26, 52.96], [-0.08, -7.98, 52.08], [-2.06, -7.97, 51.27], [-0.08, -7.97, 49.82], [-2.06, -7.97, 49.01], [-1.07, -6.26, 48.2], [-2.06, -7.97, 46.72], [-1.07, -6.26, 45.91], [-0.08, -7.97, 45.1], [-1.07, -6.26, 43.6], [-0.08, -7.97, 42.8], [-2.06, -7.97, 41.99], [-0.08, -7.97, 40.49], [-2.06, -7.97, 39.68], [-1.07, -6.26, 38.87], [-2.06, -7.97, 37.38], [-1.08, -6.26, 36.57], [-0.09, -7.97, 35.74], [-1.08, -6.26, 34.29], [-0.09, -7.97, 33.52], [-2.04, -7.96, 32.57]], "largest_force_eV_per_A": 0.029}, "notes_on_the_results": {"warnings": ["Alone, the slab of RbLuS₂ has states deep in its gap, as a face that isn't fully reconstructed does. Its bare levels, the dipole and the work may therefore be far from a real surface's, and so may the line-up where the crystals hardly bond.", "In the slab of ZrO₂, the elements' potentials have shifted from the bulk's by amounts that differ by 0.42 eV, and their mean places its edges.", "In r²SCAN's narrower gaps the two crystals' bands overlap, so charge that passes between them may make the offsets too small."]}, "run_times": ["structure search with the learned potential PET-MAD and D3 (240 atoms): 895 s on 16 vCPUs (AMD EPYC).", "r²SCAN+rVV10 potentials and edges of a bulk crystal in our DFT code (4 atoms): 9 s on 16 vCPUs (AMD EPYC).", "HSE06 band edges of a bulk crystal in our DFT code (4 atoms): 22 s on 16 vCPUs (AMD EPYC).", "r²SCAN+rVV10 potentials and edges of a bulk crystal in our DFT code (3 atoms): 3 s on 16 vCPUs (AMD EPYC).", "HSE06 band edges of a bulk crystal in our DFT code (3 atoms): 7 s on 16 vCPUs (Intel Xeon).", "r²SCAN+rVV10 relaxation of a slab in our DFT code, 3 runs (72 to 240 atoms): 110 to 8,838 s each on 16 vCPUs (AMD EPYC).", "r²SCAN+rVV10 single point of a slab in our DFT code, 2 runs (72 to 240 atoms): 143 to 2,529 s each on 16 vCPUs (AMD EPYC).", "r²SCAN+rVV10 relaxation of a slab in our DFT code (168 atoms): 101 s on 16 vCPUs (AMD EPYC).", "r²SCAN+rVV10 single point of a slab in our DFT code (168 atoms): 88 s on 16 vCPUs (AMD EPYC)."]}